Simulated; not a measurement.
{"formula": "Y3Pd5Al", "space_group": "Imma", "property": "plasma frequency and Fermi velocity", "method": {"name": "r²SCAN", "program": "The DFT code and BoltzTraP2 26.3.1", "known_error": "In our tests on 28 metals, its plasma frequencies missed the measured ones by 13% in the median and were mostly too high, most of all in the magnets Fe and FeSn, at 1.7 and 2.6 times the measured."}, "notes": ["BoltzTraP2 interpolated the bands from 712 irreducible k-points. The sums over the Fermi surface are at 300 K, without spin–orbit coupling. The plasma frequency is Drude's, unscreened. All electrons are taken to have one mean free path λ, which isn't calculated. Correlations that make electrons heavier are left out."], "structure": {"cell": {"a": 7.115, "b": 12.932, "c": 7.554}, "sites": [["Y", "4e", 0, 0.25, 0.623], ["Y", "8h", 0, 0.0511, 0.2741], ["Pd", "4c", 0.25, 0.25, 0.25], ["Pd", "16j", 0.2095, 0.1025, 0.9353], ["Al", "4e", 0, 0.25, 0.0225]], "relaxed_in": "r²SCAN", "starting_structure": "a guess, made by putting other elements into another crystal's structure, and relaxing or resizing it with learned potentials"}, "values": {"plasma_frequency_eV": 3.26, "rms_fermi_velocity_1e5_m_per_s": 3.8, "resistivity_times_mean_free_path_1e-16_ohm_m2": 19.2, "lowest_plasma_frequency_eV": 3.0, "highest_plasma_frequency_eV": 3.62, "resistivity_times_mean_free_path_along_best_axis_1e-16_ohm_m2": 15.8, "resistivity_times_mean_free_path_along_worst_axis_1e-16_ohm_m2": 21.6}, "ground_state": {"method": "r²SCAN", "program": "dft", "energy_above_hull_meV_per_atom": 2, "magnetic_order": "none"}, "notes_on_the_results": {"notes": ["The plasma frequency is 3.62 eV along a, 3.11 along b and 3.00 along c, with a root mean square of 3.26. On their own k-mesh, these sums have 0.54 states per eV and atom at the Fermi level.", "The resistivity times λ is 15.8 × 10⁻¹⁶ Ω m² along a, 21.6 along b and 21.6 along c, with a harmonic mean of 19.2."]}, "run_times": {"this_property": ["r²SCAN single point with band energies, 8 runs (18 atoms, 128 k-points): from 16 s (bands at 48 k-points) to 2.3 min (bands at 320 k-points) on 16 vCPUs, summing to 7.7 min.", "BoltzTraP2, band interpolation and Boltzmann transport, 4 runs (18 atoms, 9 bands): from 3 s (48 irreducible k-points) to 5 s (712 irreducible k-points) on 4 vCPUs (Intel Xeon), summing to 15 s.", "Together these used 2.1 vCPU-hours."]}}